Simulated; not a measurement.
{"material": "I4₁/amd TiO₂(112) on R-3 MnTiO₃(01-12)", "family": "junctions of semiconductors and insulators", "design": {"substrate": "MnTiO3", "film": "TiO2 I4_1/amd", "fit": 1}, "method": "One abrupt interface between two stoichiometric slabs in vacuum, at 0 K, with the film strained to the substrate. Indices are on the axes of each space group's standard setting. Each crystal was relaxed beforehand in r²SCAN+rVV10 in VASP. The learned potential PET-MAD ranked its faces and endings, and with D3 chose the arrangement, and but for magnetic metals and some other magnets set the film's thinning and inner displacements and each slab's far face, which DFT holds as they are. r²SCAN+rVV10 in our DFT code (PAW, 480 eV, dipole correction) relaxed up to 6 Å on each side of the interface, and the same atoms of each slab alone, for up to three pairs of endings. The values are those of the pair with the highest work of separation less the cost of its two cuts, which is the potential's less what the bare slabs gain in DFT. Band edges are those of the unstrained bulk crystals in HSE06, plus any spin–orbit shift from r²SCAN in VASP, lined up by the atoms' potentials in each slab's middle, and followed to the interface along any field there.", "check_against_measurements": {"summary": "The valence offsets were compared with published measurements on 103 pairs, whatever face was measured, and the conduction offsets on 40, many of them derived from measured gaps. They were 0.91 and 0.93 eV off (root mean square). Half of the valence offsets were within 0.38 eV, but 19 missed by over 1 eV, and the worst by 3.9 eV. Sorted afterwards, those with a face that is said to be made neutral by a partly filled plane, or with a warning of a field, did no better than predicting no change, and those with a gap of over 6 eV were about 1.2 eV off. The work and the dipole are unchecked. About a fifth of the library was added after this comparison: most of its magnets, ordered alloys and semimetals, every crystal of over 24 atoms, and those with Pr, Nd or a noble gas.", "properties": {"valence offset": {"bar": "missed, with a mean error in a change of 0.92 eV, against a bar of 0.35 and 1.76 for predicting no change", "least_change_taken_as_resolved": "0.95 eV"}, "conduction offset": {"bar": "missed, with a mean error in a change of 0.70 eV, against a bar of 0.35 and 1.42 for predicting no change", "least_change_taken_as_resolved": "0.95 eV"}}}, "known_limit": "Our DFT code often warns that a k-mesh, which is shifted off Γ, lacks the crystal's symmetry. For 107 bulk crystals with that warning, the HSE06 gaps were within 0.1 eV of VASP's. Its effect on the slabs is untested.", "warnings": ["HSE06 can miss a magnet's gap by over 1 eV. It makes those of iron(III)'s and chromium(III)'s oxides too wide, and those of manganese(II)'s compounds too narrow.", "Nothing tests how far the two crystals would react in time, or whether this interface could be grown. Other faces, endings or oxygen contents can give very different values."], "substrate": {"formula": "MnTiO3", "space_group": "R-3", "lattice_lengths_A": [5.113, 5.113, 14.144], "face": "(01-12)", "cells_in_the_ending": 1, "outer_planes_before_relaxing": "O₂, MnTi at 0.4 Å, O₂ at 1.2 Å, MnTiO at 2.1 Å", "on_the_relaxed_bare_face": "each element's outermost atom lies at a depth of 0.0 Å for O, 0.4 Å for Mn and 0.6 Å for Ti", "space_group_note": "The group is that without the spins. The cell was relaxed in a magnetic order of lower symmetry.", "hse06_gap_eV": 3.36, "r2scan_rvv10_gap_without_spin_orbit_coupling_eV": 1.86, "spin_orbit_coupling_included": false, "bare_ionisation_energy_eV": 6.0, "bare_electron_affinity_eV": 2.64}, "film": {"formula": "TiO2", "space_group": "I4_1/amd", "lattice_lengths_A": [3.785, 3.785, 9.516], "face": "(112)", "cells_in_the_ending": 1, "outer_planes_before_relaxing": "O₂, Ti₂ at 1.0 Å, O₂ at 1.9 Å, O₂ at 2.3 Å", "on_the_relaxed_bare_face": "each element's outermost atom lies at a depth of 0.0 Å for O and 1.0 Å for Ti", "note": "The lattice lengths are the unstrained crystal's, and the bare levels the strained film's.", "hse06_gap_eV": 3.59, "r2scan_rvv10_gap_without_spin_orbit_coupling_eV": 2.48, "spin_orbit_coupling_included": false, "bare_ionisation_energy_eV": 8.74, "bare_electron_affinity_eV": 5.15}, "fit": "1 cell of TiO₂(112) on 1 of MnTiO₃(01-12), with [1-10] along [2-1-10], in 28.4 Å² and 98 atoms; the film is strained by +1.9% and −4.5% in the plane and +2.1% along its normal", "values": {"valence_offset_eV": -1.51, "conduction_offset_eV": -1.28, "work_of_separation_J_per_m2": 1.92, "shortest_distance_across_A": 1.89, "interface_dipole_eV": 1.23, "alignment": "staggered (type II), with the lower conduction edge in TiO₂ and the higher valence edge in MnTiO₃"}, "standard_errors": {}, "definitions": {"valence_offset_eV": "The film's valence edge less the substrate's.", "conduction_offset_eV": "The film's conduction edge less the substrate's.", "work_of_separation_J_per_m2": "The energy to part the interface into two relaxed slabs, with the film still strained.", "shortest_distance_across_A": "The shortest distance between an atom of the substrate and one of the film.", "interface_dipole_eV": "How far joining raises the film's levels against the substrate's, from where a common vacuum level puts them."}, "search": ["the learned potential PET-MAD, with D3's dispersion, relaxed 32 placings, and has a work of separation of 2.05 J/m² for this one", "MnTiO₃ ends, before relaxing and in one cell of its face, in O₂, MnTi at 0.4 Å, O₂ at 1.2 Å, MnTiO at 2.1 Å", "TiO₂ ends, before relaxing and in one cell of its face, in O₂, Ti₂ at 1.0 Å, O₂ at 1.9 Å, O₂ at 2.3 Å", "the potential has no spin, and was given Mg in place of Mn"], "other_endings": [], "bonding": "shortest distance across 1.89 Å (O–Ti, the film's atom first); contacts within 1.17 times their covalent radii and 0.7 Å of both atoms' shortest: O–Ti 3.5 per nm² at 1.89 Å, Ti–O 3.5 per nm² at 1.92 Å, O–Mn 3.5 per nm² at 1.97 Å", "magnetism": ["bulk MnTiO₃ is antiferromagnetic, with 4.4 µB on Mn, which came lowest from 8 collinear starts in VASP's r²SCAN before it was relaxed, though another nearly ties with it; longer and non-collinear orders weren't tried, and the real crystal's may differ", "in our DFT code's spheres, which differ from VASP's, its magnetic atoms nearest the interface have 3.9 µB on Mn, against 3.9 µB on Mn at the bare face; inside the slab they have 4.0 µB on Mn", "MnTiO₃'s cells are counted as magnetic ones, and its slab's moments needn't cancel", "with spins started as in the bulk, the joined cell has 0.0 µB, and its parts 0.0"], "moments_of_the_structures_atoms_bohr_magnetons": [0.01, -0.01, -3.88, -0.08, 0.01, 0.01, -0.02, 3.96, 0.0, -0.02, -0.0, 0.0, -3.93, -0.02, 0.0, -0.0, 0.01, 4.03, -0.0, 0.0, -0.0, 0.0, -4.04, -0.02, 0.0, -0.0, 0.01, 4.04, -0.0, 0.0, -0.0, 0.0, -4.03, -0.01, 0.0, -0.0, 0.02, 4.03, -0.01, 0.0, -0.0, 0.01, -3.93, -0.02, 0.0, -0.01, 0.03, 3.87, 0.01, 0.01, -0.0, -0.0, 0.0, 0.0, -0.0, -0.0, -0.0, -0.0, 0.0, 0.0, -0.0, -0.0, -0.0, -0.0, 0.0, 0.0, -0.0, -0.0, -0.0, -0.0, 0.0, 0.0, -0.0, -0.0, -0.0, -0.0, 0.0, 0.0, -0.0, 0.0, -0.0, -0.0, 0.0, 0.0, 0.0, -0.0, -0.0, -0.0, 0.0, 0.0, -0.0, 0.0, 0.0, 0.0, 0.02, 0.05, -0.0, 0.01], "structure": {"cell_A": [[5.113, 0.0, 0.0], [0.0, 5.563, 0.0], [0.0, 0.0, 50.4]], "symbols": "O O Mn Ti O O Ti Mn O O O O Mn Ti O O Ti Mn O O O O Mn Ti O O Ti Mn O O O O Mn Ti O O Ti Mn O O O O Mn Ti O O Ti Mn O O O O Ti Ti O O O O Ti Ti O O O O Ti Ti O O O O Ti Ti O O O O Ti Ti O O O O Ti Ti O O O O Ti Ti O O O O Ti Ti O O", "substrate_atoms": 50, "positions_from_the_learned_potential_A": [[4.37, 4.11, 6.88], [3.49, 1.23, 6.97], [2.69, 3.13, 7.28], [4.89, 0.19, 7.38], [1.07, 1.78, 7.83], [1.59, 4.75, 7.97], [2.42, 0.68, 8.68], [0.05, 3.32, 8.7], [4.23, 5.51, 9.09], [3.27, 2.63, 9.18], [1.83, 0.79, 10.45], [0.87, 3.55, 10.56], [5.11, 5.55, 10.9], [2.56, 2.76, 10.87], [3.56, 4.17, 11.55], [4.11, 1.63, 11.67], [0.0, 3.06, 12.38], [2.56, 0.21, 12.42], [1.68, 2.26, 12.67], [0.68, 4.98, 12.84], [4.43, 3.17, 14.14], [3.43, 0.33, 14.31], [2.56, 2.38, 14.55], [0.0, 5.09, 14.59], [1.0, 0.96, 15.31], [1.56, 3.98, 15.42], [2.56, 5.41, 16.14], [0.0, 2.56, 16.18], [4.24, 4.61, 16.42], [3.24, 1.76, 16.59], [1.88, 5.52, 17.89], [0.88, 2.68, 18.06], [0.0, 4.72, 18.31], [2.56, 1.88, 18.35], [3.56, 3.32, 19.03], [4.12, 0.74, 19.13], [5.11, 2.17, 19.85], [2.58, 4.94, 19.83], [1.68, 1.37, 20.13], [0.72, 4.13, 20.23], [4.39, 2.29, 21.56], [3.49, 5.12, 21.69], [2.52, 1.5, 21.96], [0.14, 4.29, 21.99], [1.02, 0.18, 22.64], [1.63, 3.16, 22.7], [2.75, 4.53, 23.39], [4.98, 1.72, 23.46], [4.31, 3.71, 23.75], [3.21, 0.85, 24.16], [3.41, 1.35, 43.52], [4.65, 4.13, 43.52], [3.62, 5.4, 42.55], [4.45, 2.61, 42.56], [4.83, 0.71, 41.61], [3.25, 3.5, 41.6], [0.75, 2.87, 41.18], [2.21, 0.09, 41.17], [0.92, 1.18, 40.21], [2.04, 3.96, 40.2], [2.14, 2.21, 39.24], [0.81, 4.99, 39.24], [3.37, 4.27, 38.82], [4.7, 1.49, 38.83], [3.4, 2.54, 37.85], [4.68, 5.32, 37.85], [4.66, 3.59, 36.86], [3.4, 0.8, 36.87], [0.85, 0.04, 36.46], [2.11, 2.83, 36.46], [0.84, 3.87, 35.47], [2.12, 1.09, 35.47], [2.11, 4.92, 34.48], [0.85, 2.14, 34.49], [3.41, 1.38, 34.08], [4.67, 4.16, 34.08], [3.4, 5.21, 33.09], [4.68, 2.43, 33.09], [4.66, 0.7, 32.1], [3.4, 3.48, 32.11], [0.85, 2.72, 31.7], [2.11, 5.5, 31.7], [0.84, 0.99, 30.71], [2.12, 3.77, 30.71], [2.17, 2.0, 29.79], [0.8, 4.8, 29.78], [3.41, 4.07, 29.29], [4.71, 1.33, 29.26], [3.4, 2.35, 28.38], [4.73, 5.17, 28.25], [4.39, 3.49, 27.15], [3.59, 0.7, 27.15], [1.04, 5.25, 27.13], [1.93, 2.45, 27.17], [0.83, 3.4, 26.16], [2.21, 0.73, 25.81], [1.89, 4.52, 25.08], [0.8, 1.8, 25.15]], "relaxed_positions_A": [[4.37, 4.11, 6.88], [3.49, 1.23, 6.97], [2.69, 3.13, 7.28], [4.89, 0.19, 7.38], [1.07, 1.78, 7.83], [1.59, 4.75, 7.97], [2.42, 0.68, 8.68], [0.05, 3.32, 8.7], [4.23, 5.51, 9.09], [3.27, 2.63, 9.18], [1.83, 0.79, 10.45], [0.87, 3.55, 10.56], [5.11, 5.55, 10.9], [2.56, 2.76, 10.87], [3.56, 4.17, 11.55], [4.11, 1.63, 11.67], [0.0, 3.06, 12.38], [2.56, 0.21, 12.42], [1.68, 2.26, 12.67], [0.68, 4.98, 12.84], [4.43, 3.17, 14.14], [3.43, 0.33, 14.31], [2.56, 2.38, 14.55], [0.0, 5.09, 14.59], [1.0, 0.96, 15.31], [1.56, 3.98, 15.42], [2.56, 5.41, 16.14], [0.0, 2.56, 16.18], [4.24, 4.61, 16.42], [3.24, 1.76, 16.59], [1.88, 5.52, 17.89], [0.88, 2.68, 18.06], [0.0, 4.72, 18.31], [2.56, 1.88, 18.35], [3.56, 3.31, 19.05], [4.12, 0.77, 19.15], [5.11, 2.2, 19.86], [2.59, 4.92, 19.92], [1.67, 1.39, 20.14], [0.71, 4.12, 20.3], [4.43, 2.32, 21.6], [3.54, 5.13, 21.79], [2.53, 1.54, 21.98], [0.15, 4.26, 22.09], [1.06, 0.17, 22.72], [1.68, 3.19, 22.76], [2.76, 4.57, 23.51], [4.91, 1.65, 23.55], [4.34, 3.73, 23.85], [3.2, 0.81, 24.36], [3.41, 1.37, 43.61], [4.66, 4.15, 43.61], [3.62, 5.41, 42.64], [4.45, 2.63, 42.64], [4.83, 0.73, 41.7], [3.25, 3.51, 41.69], [0.75, 2.89, 41.26], [2.21, 0.11, 41.26], [0.92, 1.19, 40.29], [2.04, 3.97, 40.29], [2.14, 2.22, 39.33], [0.81, 5.0, 39.33], [3.37, 4.28, 38.91], [4.7, 1.5, 38.91], [3.4, 2.55, 37.94], [4.68, 5.33, 37.94], [4.67, 3.6, 36.95], [3.41, 0.82, 36.96], [0.85, 0.06, 36.55], [2.11, 2.84, 36.55], [0.84, 3.89, 35.56], [2.12, 1.11, 35.56], [2.11, 4.94, 34.57], [0.85, 2.15, 34.58], [3.41, 1.4, 34.17], [4.67, 4.18, 34.17], [3.4, 5.23, 33.18], [4.68, 2.44, 33.18], [4.67, 0.71, 32.19], [3.41, 3.49, 32.19], [0.85, 2.73, 31.79], [2.11, 5.52, 31.78], [0.84, 1.0, 30.8], [2.12, 3.78, 30.8], [2.17, 2.01, 29.87], [0.79, 4.81, 29.87], [3.4, 4.06, 29.38], [4.71, 1.33, 29.34], [3.39, 2.34, 28.46], [4.71, 5.16, 28.36], [4.37, 3.49, 27.23], [3.59, 0.69, 27.26], [1.04, 5.22, 27.24], [1.92, 2.43, 27.25], [0.8, 3.37, 26.22], [2.16, 0.7, 25.97], [1.86, 4.49, 25.16], [0.77, 1.77, 25.25]], "largest_force_eV_per_A": 0.042}, "run_times": ["structure search with the learned potential PET-MAD and D3 (98 atoms): 265 s on 16 vCPUs (AMD EPYC).", "r²SCAN+rVV10 potentials and edges of a bulk crystal in our DFT code, 2 runs (6 to 10 atoms): 7 to 14 s each on 16 vCPUs (AMD EPYC, Intel Xeon).", "HSE06 band edges of a bulk crystal in our DFT code, 2 runs (6 to 10 atoms): 8 to 20 s each on 16 vCPUs (AMD EPYC).", "r²SCAN+rVV10 relaxation of a slab in our DFT code, 3 runs (48 to 98 atoms): 72 to 742 s each on 16 vCPUs (AMD EPYC, Intel Xeon).", "r²SCAN+rVV10 single point of a slab in our DFT code, 3 runs (48 to 98 atoms): 32 to 184 s each on 16 vCPUs (Intel Xeon)."]}